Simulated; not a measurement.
{"material": "Fm-3m PbSe(110) on F-43m AlSb(110)", "family": "junctions of semiconductors and insulators", "design": {"substrate": "AlSb", "film": "PbSe", "fit": 1}, "method": "One abrupt interface between two stoichiometric slabs in vacuum, at 0 K, with the film strained to the substrate. Indices are on the axes of each space group's standard setting. Each crystal was relaxed beforehand in r²SCAN+rVV10 in VASP. The learned potential PET-MAD ranked its faces and endings, and with D3 chose the arrangement, and but for magnetic metals and some other magnets set the film's thinning and inner displacements and each slab's far face, which DFT holds as they are. r²SCAN+rVV10 in our DFT code (PAW, 480 eV, dipole correction) relaxed up to 6 Å on each side of the interface, and the same atoms of each slab alone, for up to three pairs of endings. The values are those of the pair with the highest work of separation less the cost of its two cuts, which is the potential's less what the bare slabs gain in DFT. Band edges are those of the unstrained bulk crystals in HSE06, plus any spin–orbit shift, lined up by the atoms' potentials in each slab's middle, and followed to the interface along any field there. The spin–orbit shifts of PbSe are HSE06's own, on that build. They're how far the whole zone's edges move, against the mean potential, when the coupling is turned on. The spin–orbit shifts of AlSb are from r²SCAN in VASP.", "check_against_measurements": {"summary": "The valence offsets were compared with published measurements on 103 pairs, whatever face was measured, and the conduction offsets on 40, many of them derived from measured gaps. They were 0.91 and 0.93 eV off (root mean square). Half of the valence offsets were within 0.38 eV, but 19 missed by over 1 eV, and the worst by 3.9 eV. Sorted afterwards, those with a face that is said to be made neutral by a partly filled plane, or with a warning of a field, did no better than predicting no change, and those with a gap of over 6 eV were about 1.2 eV off. The work and the dipole are unchecked. About a fifth of the library was added after this comparison: most of its magnets, ordered alloys and semimetals, every crystal of over 24 atoms, and those with Pr, Nd or a noble gas.", "properties": {"valence offset": {"bar": "missed, with a mean error in a change of 0.92 eV, against a bar of 0.35 and 1.76 for predicting no change", "least_change_taken_as_resolved": "0.95 eV"}, "conduction offset": {"bar": "missed, with a mean error in a change of 0.70 eV, against a bar of 0.35 and 1.42 for predicting no change", "least_change_taken_as_resolved": "0.95 eV"}}}, "known_limit": "Our DFT code often warns that a k-mesh, which is shifted off Γ, lacks the crystal's symmetry. For 107 bulk crystals with that warning, the HSE06 gaps were within 0.1 eV of VASP's. Its effect on the slabs is untested.", "warnings": ["Nothing tests how far the two crystals would react in time, or whether this interface could be grown. Other faces, endings or oxygen contents can give very different values."], "caution": "Some of these results are doubtful; see the notes after them.", "substrate": {"formula": "AlSb", "space_group": "F-43m", "lattice_lengths_A": [6.165, 6.165, 6.165], "face": "(110)", "cells_in_the_ending": 1, "outer_planes_before_relaxing": "AlSb, AlSb at 2.2 Å", "on_the_relaxed_bare_face": "each element's outermost atom lies at a depth of 0.0 Å for Sb and 0.8 Å for Al", "hse06_gap_eV": 1.55, "r2scan_rvv10_gap_without_spin_orbit_coupling_eV": 1.45, "spin_orbit_coupling_included": true, "bare_ionisation_energy_eV": 5.07, "bare_electron_affinity_eV": 3.52}, "film": {"formula": "PbSe", "space_group": "Fm-3m", "lattice_lengths_A": [6.145, 6.145, 6.145], "face": "(110)", "cells_in_the_ending": 1, "outer_planes_before_relaxing": "PbSe, PbSe at 2.2 Å", "on_the_relaxed_bare_face": "each element's outermost atom lies at a depth of 0.0 Å for Se and 0.1 Å for Pb", "note": "The lattice lengths are the unstrained crystal's, and the bare levels the strained film's.", "hse06_gap_eV": 0.15, "r2scan_rvv10_gap_without_spin_orbit_coupling_eV": 0.57, "spin_orbit_coupling_included": true, "bare_ionisation_energy_eV": 4.68, "bare_electron_affinity_eV": 4.53}, "fit": "1 cell of PbSe(110) on 1 of AlSb(110), with [1-10] along [1-10], in 26.9 Å² and 44 atoms; the film is strained by +0.3% and +0.3% in the plane and −0.2% along its normal", "values": {"valence_offset_eV": null, "conduction_offset_eV": null, "work_of_separation_J_per_m2": 1.1, "shortest_distance_across_A": 2.43, "interface_dipole_eV": null, "alignment": null}, "standard_errors": {}, "definitions": {"valence_offset_eV": "The film's valence edge less the substrate's.", "conduction_offset_eV": "The film's conduction edge less the substrate's.", "work_of_separation_J_per_m2": "The energy to part the interface into two relaxed slabs, with the film still strained.", "shortest_distance_across_A": "The shortest distance between an atom of the substrate and one of the film.", "interface_dipole_eV": "How far joining raises the film's levels against the substrate's, from where a common vacuum level puts them."}, "search": ["the learned potential PET-MAD, with D3's dispersion, relaxed 32 placings, and has a work of separation of 1.06 J/m² for this one", "AlSb ends, before relaxing and in one cell of its face, in AlSb, AlSb at 2.2 Å", "PbSe ends, before relaxing and in one cell of its face, in PbSe, PbSe at 2.2 Å"], "other_endings": [], "bonding": "shortest distance across 2.43 Å (Se–Al, the film's atom first); contacts within 1.17 times their covalent radii and 0.7 Å of both atoms' shortest: Se–Al 3.7 per nm² at 2.43 Å, Pb–Sb 7.4 per nm² at 3.30 Å", "structure": {"cell_A": [[4.359, 0.0, 0.0], [0.0, 6.165, 0.0], [0.0, 0.0, 60.48]], "symbols": "Al Sb Al Sb Al Sb Al Sb Al Sb Al Sb Al Sb Al Sb Al Sb Al Sb Al Sb Pb Se Pb Se Pb Se Pb Se Pb Se Pb Se Pb Se Pb Se Pb Se Pb Se Pb Se", "substrate_atoms": 22, "positions_from_the_learned_potential_A": [[4.35, 0.49, 8.12], [2.18, 1.73, 7.31], [2.18, 3.06, 9.63], [0.0, 4.61, 9.77], [4.36, 0.02, 11.93], [2.18, 1.57, 11.89], [2.18, 3.08, 14.09], [0.0, 4.62, 14.09], [0.0, 0.0, 16.27], [2.18, 1.54, 16.27], [2.18, 3.08, 18.45], [0.0, 4.62, 18.45], [0.0, 0.0, 20.63], [2.18, 1.54, 20.63], [2.18, 3.08, 22.81], [0.0, 4.62, 22.81], [4.36, 6.16, 24.99], [2.18, 1.53, 24.97], [2.17, 3.06, 27.14], [4.35, 4.59, 27.14], [0.0, 0.01, 29.26], [2.18, 1.6, 29.33], [0.0, 2.56, 53.15], [4.36, 5.35, 53.17], [2.17, 5.45, 51.24], [2.18, 2.35, 51.23], [4.36, 2.4, 48.84], [4.36, 5.4, 48.84], [2.18, 5.43, 46.77], [2.18, 2.35, 46.77], [4.36, 2.35, 44.6], [4.36, 5.43, 44.6], [2.18, 5.43, 42.43], [2.18, 2.35, 42.43], [4.36, 2.35, 40.26], [4.36, 5.43, 40.26], [2.18, 5.43, 38.09], [2.18, 2.35, 38.09], [4.36, 2.35, 35.93], [0.0, 5.43, 35.89], [2.18, 5.44, 33.69], [2.18, 2.34, 33.81], [0.01, 2.38, 31.63], [4.36, 5.26, 31.54]], "relaxed_positions_A": [[4.35, 0.49, 8.12], [2.18, 1.73, 7.31], [2.18, 3.06, 9.63], [0.0, 4.61, 9.77], [4.36, 0.02, 11.93], [2.18, 1.57, 11.89], [2.18, 3.08, 14.09], [0.0, 4.62, 14.09], [0.0, 0.0, 16.27], [2.18, 1.54, 16.27], [2.18, 3.08, 18.45], [0.0, 4.62, 18.45], [0.0, 0.0, 20.63], [2.18, 1.54, 20.63], [2.18, 3.08, 22.81], [0.0, 4.62, 22.81], [4.36, 6.16, 24.99], [2.18, 1.53, 24.97], [2.18, 3.06, 27.14], [4.36, 4.59, 27.15], [-0.0, 0.01, 29.28], [2.18, 1.6, 29.34], [0.0, 2.54, 53.15], [4.36, 5.33, 53.18], [2.18, 5.43, 51.24], [2.18, 2.34, 51.23], [4.36, 2.38, 48.84], [4.36, 5.38, 48.84], [2.18, 5.42, 46.77], [2.18, 2.33, 46.77], [4.36, 2.33, 44.6], [4.36, 5.42, 44.6], [2.18, 5.42, 42.43], [2.18, 2.33, 42.43], [4.36, 2.33, 40.26], [4.36, 5.42, 40.26], [2.18, 5.42, 38.09], [2.18, 2.33, 38.09], [4.36, 2.36, 35.95], [-0.0, 5.39, 35.89], [2.18, 5.47, 33.72], [2.18, 2.31, 33.8], [0.0, 2.4, 31.68], [4.36, 5.31, 31.55]], "largest_force_eV_per_A": 0.044}, "notes_on_the_results": {"warnings": ["Spin–orbit coupling may close or invert PbSe's gap, so its edges may be out by a few tenths of an eV.", "The comparison with measurements had no search of the whole zone, and took every spin–orbit shift from r²SCAN, so it doesn't test how the edges of PbSe are found here."], "why_null": "Values of valence_offset_eV, conduction_offset_eV, interface_dipole_eV and alignment that aren't known to be sound are left out."}, "run_times": ["structure search with the learned potential PET-MAD and D3 (44 atoms): 85 s on 16 vCPUs (Intel Xeon).", "r²SCAN+rVV10 potentials and edges of a bulk crystal in our DFT code, 2 runs (2 atoms): 4 to 8 s each on 16 vCPUs (AMD EPYC).", "HSE06 band edges of a bulk crystal in our DFT code, 2 runs (2 atoms): 6 to 15 s each on 16 vCPUs (AMD EPYC).", "r²SCAN+rVV10 relaxation of a slab in our DFT code, 3 runs (22 to 44 atoms): 18 to 107 s each on 16 vCPUs (AMD EPYC).", "r²SCAN+rVV10 single point of a slab in our DFT code, 3 runs (22 to 44 atoms): 10 to 59 s each on 16 vCPUs (AMD EPYC, Intel Xeon).", "HSE06 band edges of AlSb, at listed points and over the zone, in our DFT code (2 atoms): 10 s on 16 vCPUs (AMD EPYC).", "HSE06 band edges of PbSe, at listed points and over the zone, in our DFT code (2 atoms): 9 s on 16 vCPUs (Intel Xeon).", "HSE06 band edges of PbSe over the zone, without and with spin–orbit coupling, each started from r²SCAN, in our DFT code (2 atoms): 41 s on 16 vCPUs (Intel Xeon)."]}